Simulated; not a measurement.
{"series": "Pairs of a vacancy of O with a defect on a site of La in rhombohedral LaAlO3, at the charge 0", "what_changes": "the partner", "about": "These values are gathered from the members' own records, and the series may have further members that aren't given here. A pair of members is compared in the methods that have both. The methods disagree on it if two put it in opposite orders, each by more than any stated margin, and it's otherwise too close to tell if one is within that margin. Signs are counted likewise. A percentage is null where the mean size is within the margin. Agreement between methods doesn't show that they're right.", "quantities": [{"quantity": "the relaxation volume, in Å³", "methods_and_checks": ["Plane-wave PAW DFT, from supercells' stresses, with each method on its own lattice. Against measurements, and as a share of their mean size, HSE06 missed the volumes of 12 dopants in Si, Ge, GaAs and diamond by 20% on average, the pressure shifts of 16 levels in Si, Ge, GaAs and InP by 19%, and the traceless dipoles of 6 defects in Si and diamond by 26%, with every clear sign right. Most of those levels' shifts are largely the band's own. No other host was checked, and so no oxide or nitride."], "members": [{"member": "Ca on a site of La", "HSE06": -2.9, "DD-r²SCAN": -3.2, "r²SCAN": -3.3}, {"member": "Sr on a site of La", "HSE06": -0.5, "DD-r²SCAN": -0.7, "r²SCAN": -0.8}, {"member": "a vacancy of La", "HSE06": -0.7, "DD-r²SCAN": -0.4, "HSEsol": -0.6}], "agreement": {"margin": 0.7, "all methods": {"on_each_member's_sign": {"agree": 1, "disagree": 0, "too_close_to_tell": 2}, "on_each_pair's_order": {"agree": 2, "disagree": 0, "too_close_to_tell": 1}}, "DD-r²SCAN against HSE06": {"on_each_member's_sign": {"agree": 1, "disagree": 0, "too_close_to_tell": 2}, "on_each_pair's_order": {"agree": 2, "disagree": 0, "too_close_to_tell": 1}, "mean_difference": -0.0667, "mean_absolute_difference_as_percent_of_the_mean_size": 19.5, "mean_absolute_difference_in_changes_between_members_as_percent_of_their_mean_size": 25.0}, "r²SCAN against HSE06": {"on_each_member's_sign": {"agree": 1, "disagree": 0, "too_close_to_tell": 1}, "on_each_pair's_order": {"agree": 1, "disagree": 0}, "mean_difference": -0.35, "mean_absolute_difference_as_percent_of_the_mean_size": 20.6, "mean_absolute_difference_in_changes_between_members_as_percent_of_their_mean_size": 4.2}}}]}